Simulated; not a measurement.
{"material": "F-43m LiZnN(110) on F-43m AlAs(110)", "family": "junctions of semiconductors and insulators", "design": {"substrate": "AlAs", "film": "LiZnN", "fit": 1}, "method": "One abrupt interface between two stoichiometric slabs in vacuum, at 0 K, with the film strained to the substrate. Indices are on the axes of each space group's standard setting. Each crystal was relaxed beforehand in r²SCAN+rVV10 in VASP. The learned potential PET-MAD ranked its faces and endings, and with D3 chose the arrangement, and but for magnetic metals and some other magnets set the film's thinning and inner displacements and each slab's far face, which DFT holds as they are. r²SCAN+rVV10 in our DFT code (PAW, 480 eV, dipole correction) relaxed up to 6 Å on each side of the interface, and the same atoms of each slab alone, for up to three pairs of endings. The values are those of the pair with the highest work of separation less the cost of its two cuts, which is the potential's less what the bare slabs gain in DFT. Band edges are those of the unstrained bulk crystals in HSE06, plus any spin–orbit shift from r²SCAN in VASP, lined up by the atoms' potentials in each slab's middle, and followed to the interface along any field there.", "check_against_measurements": {"summary": "The valence offsets were compared with published measurements on 103 pairs, whatever face was measured, and the conduction offsets on 40, many of them derived from measured gaps. They were 0.91 and 0.93 eV off (root mean square). Half of the valence offsets were within 0.38 eV, but 19 missed by over 1 eV, and the worst by 3.9 eV. Sorted afterwards, those with a face that is said to be made neutral by a partly filled plane, or with a warning of a field, did no better than predicting no change, and those with a gap of over 6 eV were about 1.2 eV off. The work and the dipole are unchecked. About a fifth of the library was added after this comparison: most of its magnets, ordered alloys and semimetals, every crystal of over 24 atoms, and those with Pr, Nd or a noble gas.", "properties": {"valence offset": {"bar": "missed, with a mean error in a change of 0.92 eV, against a bar of 0.35 and 1.76 for predicting no change", "least_change_taken_as_resolved": "0.95 eV"}, "conduction offset": {"bar": "missed, with a mean error in a change of 0.70 eV, against a bar of 0.35 and 1.42 for predicting no change", "least_change_taken_as_resolved": "0.95 eV"}}}, "known_limit": "Our DFT code often warns that a k-mesh, which is shifted off Γ, lacks the crystal's symmetry. For 107 bulk crystals with that warning, the HSE06 gaps were within 0.1 eV of VASP's. Its effect on the slabs is untested.", "warnings": ["Nothing tests how far the two crystals would react in time, or whether this interface could be grown. Other faces, endings or oxygen contents can give very different values."], "substrate": {"formula": "AlAs", "space_group": "F-43m", "lattice_lengths_A": [5.667, 5.667, 5.667], "face": "(110)", "cells_in_the_ending": 1, "outer_planes_before_relaxing": "AlAs, AlAs at 2.0 Å", "on_the_relaxed_bare_face": "each element's outermost atom lies at a depth of 0.0 Å for As and 0.7 Å for Al", "hse06_gap_eV": 1.98, "r2scan_rvv10_gap_without_spin_orbit_coupling_eV": 1.76, "spin_orbit_coupling_included": true, "bare_ionisation_energy_eV": 5.74, "bare_electron_affinity_eV": 3.76}, "film": {"formula": "LiZnN", "space_group": "F-43m", "lattice_lengths_A": [4.86, 4.86, 4.86], "face": "(110)", "cells_in_the_ending": 1, "outer_planes_before_relaxing": "LiZnN, LiZnN at 1.7 Å", "on_the_relaxed_bare_face": "each element's outermost atom lies at a depth of 0.0 Å for Li, 0.4 Å for N and 0.5 Å for Zn", "note": "The lattice lengths are the unstrained crystal's, and the bare levels the strained film's.", "hse06_gap_eV": 1.9, "r2scan_rvv10_gap_without_spin_orbit_coupling_eV": 1.03, "spin_orbit_coupling_included": true, "bare_ionisation_energy_eV": 4.54, "bare_electron_affinity_eV": 2.64}, "fit": "4 cells of LiZnN(110) on 3 of AlAs(110), with [1-10] along [1-1-2], in 68.1 Å² and 210 atoms; the film is strained by +1.0% and +1.0% in the plane and −0.3% along its normal", "values": {"valence_offset_eV": -0.28, "conduction_offset_eV": -0.36, "work_of_separation_J_per_m2": 1.21, "shortest_distance_across_A": 1.84, "interface_dipole_eV": -1.48, "alignment": "staggered (type II), with the lower conduction edge in LiZnN and the higher valence edge in AlAs"}, "standard_errors": {}, "definitions": {"valence_offset_eV": "The film's valence edge less the substrate's.", "conduction_offset_eV": "The film's conduction edge less the substrate's.", "work_of_separation_J_per_m2": "The energy to part the interface into two relaxed slabs, with the film still strained.", "shortest_distance_across_A": "The shortest distance between an atom of the substrate and one of the film.", "interface_dipole_eV": "How far joining raises the film's levels against the substrate's, from where a common vacuum level puts them."}, "search": ["the learned potential PET-MAD, with D3's dispersion, relaxed 32 placings, and has a work of separation of 1.23 J/m² for this one", "AlAs ends, before relaxing and in one cell of its face, in AlAs, AlAs at 2.0 Å", "LiZnN ends, before relaxing and in one cell of its face, in LiZnN, LiZnN at 1.7 Å"], "other_endings": [], "bonding": "shortest distance across 1.84 Å (N–Al, the film's atom first); contacts within 1.17 times their covalent radii and 0.7 Å of both atoms' shortest: N–Al 2.9 per nm² at 1.84–1.86 Å, N–As 1.5 per nm² at 1.97 Å, Zn–Al 1.5 per nm² at 2.42 Å, Zn–As 2.9 per nm² at 2.42–2.62 Å, Li–As 5.9 per nm² at 2.51–2.65 Å, Li–Al 1.5 per nm² at 2.51 Å", "structure": {"cell_A": [[4.007, 5.667, 0.0], [-8.015, 5.667, 0.0], [0.0, 0.0, 53.76]], "symbols": "Al As Al As Al As Al As Al As Al As Al As Al As Al As Al As Al As Al As Al As Al As Al As Al As Al As Al As Al As Al As Al As Al As Al As Al As Al As Al As Al As Li Zn N Li Zn N Li Zn N Li Zn N Li Zn N Li Zn N Li Zn N Li Zn N Li Zn N Li Zn N Li Zn N Li Zn N Li Zn N Li Zn N Li Zn N Li Zn N Li Zn N Li Zn N Li Zn N Li Zn N Li Zn N Li Zn N Li Zn N Li Zn N Li Zn N Li Zn N Li Zn N Li Zn N Li Zn N Li Zn N Li Zn N Li Zn N Li Zn N Li Zn N Li Zn N Li Zn N Li Zn N Li Zn N Li Zn N Li Zn N Li Zn N Li Zn N Li Zn N Li Zn N Li Zn N Li Zn N Li Zn N Li Zn N Li Zn N Li Zn N Li Zn N Li Zn N", "substrate_atoms": 54, "positions_from_the_learned_potential_A": [[-4.01, 5.24, 8.06], [-2.01, 9.75, 7.38], [-2.0, 8.52, 9.5], [-4.01, 7.09, 9.62], [-4.01, 5.65, 11.62], [-2.0, 9.89, 11.58], [-2.0, 8.5, 13.6], [-4.01, 7.08, 13.6], [-4.01, 5.67, 15.61], [-6.01, 4.25, 15.61], [-2.0, 8.5, 17.61], [-4.01, 7.08, 17.61], [-4.03, 5.68, 19.6], [-6.02, 4.28, 19.55], [-2.02, 8.43, 21.42], [-4.06, 7.14, 21.56], [-3.99, 5.67, 23.5], [-1.82, 9.75, 23.38], [-4.01, 10.91, 8.06], [2.0, 4.08, 7.38], [2.0, 2.85, 9.5], [-0.0, 1.43, 9.62], [-4.01, 11.32, 11.62], [2.0, 4.22, 11.58], [2.0, 2.83, 13.6], [0.0, 1.42, 13.6], [0.0, 0.0, 15.61], [2.0, 4.25, 15.61], [2.0, 2.83, 17.61], [0.0, 1.42, 17.61], [0.02, 0.03, 19.64], [2.02, 4.28, 19.61], [1.99, 2.99, 21.68], [0.07, 1.43, 21.7], [-7.52, 5.77, 23.73], [1.87, 4.47, 23.7], [-0.0, 5.24, 8.06], [-2.01, 4.08, 7.38], [-2.0, 2.85, 9.5], [-0.0, 7.09, 9.62], [0.0, 5.65, 11.62], [-2.0, 4.22, 11.58], [-2.0, 2.83, 13.6], [-0.0, 7.08, 13.6], [-0.0, 5.67, 15.61], [-2.0, 4.25, 15.61], [-2.0, 2.83, 17.61], [0.0, 7.08, 17.61], [-0.0, 5.63, 19.59], [-2.02, 4.23, 19.64], [-2.01, 2.69, 21.56], [-0.05, 7.04, 21.58], [-0.18, 5.82, 23.69], [-2.03, 4.15, 23.49], [-0.47, 8.39, 46.38], [-4.66, 7.1, 45.88], [-4.44, 9.07, 46.03], [-3.42, 8.35, 44.32], [2.57, 4.12, 44.45], [-3.45, 6.25, 44.44], [1.54, 2.71, 42.71], [-2.47, 9.81, 42.67], [-4.46, 9.09, 42.67], [-3.46, 8.38, 40.99], [-1.46, 6.96, 40.99], [-1.45, 9.09, 40.99], [-2.46, 5.54, 39.28], [-4.46, 6.96, 39.28], [-4.46, 9.09, 39.28], [-3.46, 8.38, 37.56], [-1.46, 6.96, 37.56], [-3.46, 6.25, 37.56], [-0.45, 8.38, 35.85], [-4.46, 6.96, 35.85], [-4.46, 9.09, 35.85], [-3.46, 8.38, 34.14], [-1.46, 6.96, 34.14], [-3.46, 6.25, 34.14], [-2.46, 5.54, 32.43], [-2.46, 9.8, 32.43], [-4.46, 9.09, 32.43], [-3.46, 8.38, 30.71], [2.55, 4.13, 30.71], [-1.45, 9.09, 30.71], [-2.36, 5.63, 29.01], [-4.48, 6.91, 29.03], [-4.43, 9.05, 29.09], [-3.32, 8.28, 27.52], [-1.27, 7.04, 27.2], [-3.27, 6.23, 27.35], [-2.04, 5.29, 25.69], [-3.79, 6.99, 25.52], [-4.34, 8.79, 25.96], [3.54, 5.55, 46.38], [-0.65, 4.27, 45.88], [-0.43, 6.24, 46.03], [0.59, 5.51, 44.32], [-1.44, 6.95, 44.45], [0.55, 3.41, 44.44], [-2.46, 5.55, 42.71], [1.54, 6.97, 42.67], [-0.45, 6.25, 42.67], [0.55, 5.54, 40.99], [2.55, 4.13, 40.99], [2.55, 6.25, 40.99], [1.55, 2.71, 39.28], [-0.45, 4.13, 39.28], [-0.45, 6.25, 39.28], [0.55, 5.54, 37.56], [2.55, 4.13, 37.56], [0.55, 3.42, 37.56], [3.55, 5.54, 35.85], [-0.45, 4.13, 35.85], [-0.45, 6.25, 35.85], [0.55, 5.54, 34.14], [2.55, 4.13, 34.14], [0.55, 3.42, 34.14], [1.55, 2.71, 32.43], [1.55, 6.96, 32.43], [-0.45, 6.25, 32.43], [0.55, 5.54, 30.71], [-1.46, 6.96, 30.71], [2.55, 6.25, 30.71], [1.45, 2.62, 29.09], [-0.45, 4.17, 29.04], [-0.42, 6.28, 28.99], [0.66, 5.46, 27.22], [2.51, 3.65, 27.39], [0.53, 3.4, 27.39], [-5.83, 7.9, 24.9], [0.13, 3.66, 25.44], [-0.28, 6.44, 25.46], [-2.47, 5.55, 46.38], [-2.65, 9.93, 45.88], [-6.44, 6.24, 46.03], [-5.42, 5.51, 44.32], [0.56, 1.28, 44.45], [-1.45, 9.08, 44.44], [3.55, 5.55, 42.71], [-4.48, 6.97, 42.67], [-6.46, 6.25, 42.67], [-5.46, 5.54, 40.99], [-3.46, 4.13, 40.99], [-3.46, 6.25, 40.99], [-0.45, 8.38, 39.28], [-2.46, 9.8, 39.28], [-6.46, 6.25, 39.28], [-5.46, 5.54, 37.56], [-3.46, 4.13, 37.56], [-1.45, 9.09, 37.56], [-2.46, 5.54, 35.85], [-2.46, 9.8, 35.85], [-6.46, 6.25, 35.85], [-5.46, 5.54, 34.14], [-3.46, 4.13, 34.14], [-1.45, 9.09, 34.14], [-0.45, 8.38, 32.43], [-4.46, 6.96, 32.43], [-6.46, 6.25, 32.43], [-5.46, 5.54, 30.71], [0.55, 1.29, 30.71], [-3.46, 6.25, 30.71], [-0.46, 8.35, 29.06], [-2.43, 9.87, 29.0], [-6.47, 6.26, 28.94], [-5.55, 5.75, 27.0], [-3.62, 4.28, 27.53], [-1.39, 9.13, 27.27], [-0.36, 8.51, 25.17], [-2.61, 9.67, 25.66], [-6.98, 6.18, 25.44], [1.54, 2.72, 46.38], [1.36, 7.1, 45.88], [-2.43, 3.4, 46.03], [-1.41, 2.68, 44.32], [-3.44, 4.12, 44.45], [2.56, 6.25, 44.44], [-0.46, 8.38, 42.71], [-0.47, 4.14, 42.67], [-2.46, 3.42, 42.67], [-1.46, 2.71, 40.99], [0.55, 1.29, 40.99], [0.55, 3.42, 40.99], [3.55, 5.54, 39.28], [1.55, 6.96, 39.28], [-2.46, 3.42, 39.28], [-1.46, 2.71, 37.56], [0.55, 1.29, 37.56], [2.55, 6.25, 37.56], [1.55, 2.71, 35.85], [1.55, 6.96, 35.85], [-2.46, 3.42, 35.85], [-1.46, 2.71, 34.14], [0.55, 1.29, 34.14], [2.55, 6.25, 34.14], [3.55, 5.54, 32.43], [-0.45, 4.13, 32.43], [-2.46, 3.42, 32.43], [-1.46, 2.71, 30.71], [-3.46, 4.13, 30.71], [0.55, 3.42, 30.71], [3.51, 5.51, 28.91], [1.56, 6.97, 28.98], [-2.46, 3.45, 29.0], [-1.46, 2.89, 27.29], [0.4, 1.33, 27.16], [2.48, 6.32, 27.28], [3.28, 5.15, 25.82], [1.61, 7.08, 25.63], [-1.89, 3.31, 25.25]], "relaxed_positions_A": [[-4.01, 5.24, 8.06], [-2.01, 9.75, 7.38], [-2.0, 8.52, 9.5], [-4.01, 7.09, 9.62], [-4.01, 5.65, 11.62], [-2.0, 9.89, 11.58], [-2.0, 8.5, 13.6], [-4.01, 7.08, 13.6], [-4.01, 5.67, 15.61], [-6.01, 4.25, 15.61], [-2.0, 8.5, 17.61], [-4.01, 7.08, 17.61], [-4.02, 5.68, 19.6], [-6.01, 4.28, 19.55], [-2.01, 8.44, 21.44], [-4.05, 7.14, 21.55], [-3.98, 5.69, 23.53], [-1.82, 9.77, 23.4], [-4.01, 10.91, 8.06], [2.0, 4.08, 7.38], [2.0, 2.85, 9.5], [-0.0, 1.43, 9.62], [-4.01, 11.32, 11.62], [2.0, 4.22, 11.58], [2.0, 2.83, 13.6], [0.0, 1.42, 13.6], [0.0, 0.0, 15.61], [2.0, 4.25, 15.61], [2.0, 2.83, 17.61], [0.0, 1.42, 17.61], [0.02, 0.03, 19.64], [2.03, 4.27, 19.61], [1.98, 2.98, 21.68], [0.07, 1.41, 21.7], [-7.55, 5.76, 23.76], [1.87, 4.46, 23.7], [-0.0, 5.24, 8.06], [-2.01, 4.08, 7.38], [-2.0, 2.85, 9.5], [-0.0, 7.09, 9.62], [0.0, 5.65, 11.62], [-2.0, 4.22, 11.58], [-2.0, 2.83, 13.6], [0.0, 7.08, 13.6], [0.0, 5.67, 15.61], [-2.0, 4.25, 15.61], [-2.0, 2.83, 17.61], [0.0, 7.08, 17.61], [0.0, 5.63, 19.6], [-2.02, 4.23, 19.64], [-2.0, 2.69, 21.56], [-0.04, 7.04, 21.59], [-0.16, 5.82, 23.73], [-2.01, 4.17, 23.48], [-0.46, 8.39, 46.41], [-4.65, 7.1, 45.92], [-4.43, 9.07, 46.07], [-3.41, 8.35, 44.36], [2.57, 4.12, 44.48], [-3.45, 6.25, 44.47], [1.55, 2.71, 42.74], [-2.47, 9.81, 42.7], [-4.45, 9.09, 42.71], [-3.45, 8.38, 41.02], [-1.45, 6.96, 41.02], [-1.45, 9.09, 41.02], [-2.45, 5.55, 39.31], [-4.46, 6.96, 39.31], [-4.45, 9.09, 39.31], [-3.45, 8.38, 37.6], [-1.45, 6.96, 37.6], [-3.45, 6.25, 37.6], [-0.45, 8.38, 35.89], [-4.46, 6.96, 35.89], [-4.45, 9.09, 35.88], [-3.45, 8.38, 34.17], [-1.45, 6.96, 34.17], [-3.45, 6.25, 34.17], [-2.45, 5.55, 32.46], [-2.45, 9.8, 32.46], [-4.45, 9.09, 32.46], [-3.45, 8.38, 30.75], [2.56, 4.13, 30.75], [-1.45, 9.09, 30.75], [-2.36, 5.64, 29.04], [-4.48, 6.91, 29.06], [-4.42, 9.04, 29.12], [-3.32, 8.28, 27.55], [-1.26, 7.04, 27.22], [-3.26, 6.23, 27.38], [-2.03, 5.28, 25.73], [-3.76, 7.0, 25.54], [-4.34, 8.8, 25.97], [3.54, 5.55, 46.41], [-0.64, 4.27, 45.92], [-0.42, 6.24, 46.07], [0.59, 5.52, 44.36], [-1.44, 6.95, 44.48], [0.56, 3.42, 44.47], [-2.46, 5.55, 42.74], [1.54, 6.97, 42.7], [-0.45, 6.25, 42.71], [0.55, 5.55, 41.02], [2.56, 4.13, 41.02], [2.56, 6.25, 41.02], [1.55, 2.71, 39.31], [-0.45, 4.13, 39.31], [-0.45, 6.25, 39.31], [0.55, 5.55, 37.6], [2.56, 4.13, 37.6], [0.55, 3.42, 37.6], [3.56, 5.55, 35.89], [-0.45, 4.13, 35.89], [-0.45, 6.25, 35.88], [0.55, 5.55, 34.17], [2.56, 4.13, 34.17], [0.55, 3.42, 34.17], [1.55, 2.71, 32.46], [1.55, 6.96, 32.46], [-0.45, 6.25, 32.46], [0.55, 5.55, 30.75], [-1.45, 6.96, 30.75], [2.56, 6.25, 30.75], [1.43, 2.62, 29.12], [-0.44, 4.18, 29.07], [-0.42, 6.28, 29.02], [0.67, 5.45, 27.22], [2.5, 3.59, 27.41], [0.53, 3.41, 27.42], [-5.81, 7.89, 24.91], [0.13, 3.61, 25.46], [-0.28, 6.45, 25.48], [-2.47, 5.55, 46.41], [-2.65, 9.93, 45.92], [-6.44, 6.24, 46.07], [-5.42, 5.52, 44.36], [0.57, 1.28, 44.48], [-1.45, 9.08, 44.47], [3.55, 5.55, 42.74], [-4.47, 6.97, 42.7], [-6.46, 6.25, 42.71], [-5.46, 5.55, 41.02], [-3.45, 4.13, 41.02], [-3.45, 6.25, 41.02], [-0.45, 8.38, 39.31], [-2.45, 9.8, 39.31], [-6.46, 6.25, 39.31], [-5.46, 5.55, 37.6], [-3.45, 4.13, 37.6], [-1.45, 9.09, 37.6], [-2.45, 5.55, 35.89], [-2.45, 9.8, 35.89], [-6.46, 6.25, 35.88], [-5.46, 5.55, 34.17], [-3.45, 4.13, 34.17], [-1.45, 9.09, 34.17], [-0.45, 8.38, 32.46], [-4.46, 6.96, 32.46], [-6.46, 6.25, 32.46], [-5.46, 5.55, 30.75], [0.55, 1.3, 30.75], [-3.45, 6.25, 30.75], [-0.48, 8.35, 29.09], [-2.43, 9.89, 29.02], [-6.46, 6.26, 28.97], [-5.54, 5.78, 27.0], [-3.63, 4.29, 27.57], [-1.39, 9.13, 27.29], [-0.38, 8.52, 25.21], [-2.63, 9.68, 25.68], [-7.01, 6.19, 25.46], [1.54, 2.72, 46.41], [1.36, 7.1, 45.92], [-2.43, 3.4, 46.07], [-1.41, 2.68, 44.36], [-3.44, 4.12, 44.48], [2.56, 6.25, 44.47], [-0.46, 8.38, 42.74], [-0.46, 4.14, 42.7], [-2.45, 3.42, 42.71], [-1.45, 2.71, 41.02], [0.55, 1.3, 41.02], [0.55, 3.42, 41.02], [3.56, 5.55, 39.31], [1.55, 6.96, 39.31], [-2.45, 3.42, 39.31], [-1.45, 2.71, 37.6], [0.55, 1.3, 37.6], [2.56, 6.25, 37.6], [1.55, 2.71, 35.89], [1.55, 6.96, 35.89], [-2.45, 3.42, 35.88], [-1.45, 2.71, 34.17], [0.55, 1.3, 34.17], [2.56, 6.25, 34.17], [3.56, 5.55, 32.46], [-0.45, 4.13, 32.46], [-2.45, 3.42, 32.46], [-1.45, 2.71, 30.75], [-3.45, 4.13, 30.75], [0.55, 3.42, 30.75], [3.49, 5.51, 28.91], [1.55, 6.98, 29.0], [-2.45, 3.46, 29.04], [-1.47, 2.92, 27.31], [0.38, 1.35, 27.16], [2.47, 6.35, 27.31], [3.25, 5.14, 25.86], [1.61, 7.11, 25.67], [-1.89, 3.32, 25.25]], "largest_force_eV_per_A": 0.014}, "run_times": ["structure search with the learned potential PET-MAD and D3 (210 atoms): 445 s on 16 vCPUs (AMD EPYC).", "r²SCAN+rVV10 potentials and edges of a bulk crystal in our DFT code, 2 runs (2 to 3 atoms): 3 to 4 s each on 16 vCPUs (AMD EPYC).", "HSE06 band edges of a bulk crystal in our DFT code, 2 runs (2 to 3 atoms): 5 to 6 s each on 16 vCPUs (AMD EPYC).", "r²SCAN+rVV10 relaxation of a slab in our DFT code, 3 runs (54 to 210 atoms): 25 to 477 s each on 16 vCPUs (AMD EPYC).", "r²SCAN+rVV10 single point of a slab in our DFT code, 3 runs (54 to 210 atoms): 30 to 246 s each on 16 vCPUs (AMD EPYC, Intel Xeon)."]}